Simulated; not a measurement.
{"formula": "Y4Cu3O4S4", "space_group": "I-42m", "property": "plasma frequency and Fermi velocity", "method": {"name": "r²SCAN", "program": "The DFT code and BoltzTraP2 26.3.1", "known_error": "In our tests on 28 metals, its plasma frequencies missed the measured ones by 13% in the median and were mostly too high, most of all in the magnets Fe and FeSn, at 1.7 and 2.6 times the measured."}, "notes": ["BoltzTraP2 interpolated the bands from 210 irreducible k-points. The sums over the Fermi surface are at 300 K, without spin–orbit coupling. The plasma frequency is Drude's, unscreened. All electrons are taken to have one mean free path λ, which isn't calculated. Correlations that make electrons heavier are left out."], "values": {"plasma_frequency_eV": 1.49, "rms_fermi_velocity_1e5_m_per_s": 1.83, "resistivity_times_mean_free_path_1e-16_ohm_m2": 42.4, "lowest_plasma_frequency_eV": 0.84, "highest_plasma_frequency_eV": 1.73, "resistivity_times_mean_free_path_along_best_axis_1e-16_ohm_m2": 31.2, "resistivity_times_mean_free_path_along_worst_axis_1e-16_ohm_m2": 152}, "structure": {"cell": {"a": 5.374, "c": 16.507}, "sites": [["Y", "8i", 0.2475, 0.2475, 0.1809], ["Cu", "2a", 0, 0, 0], ["Cu", "4c", 0, 0.5, 0], ["O", "4d", 0, 0.5, 0.25], ["O", "4e", 0, 0, 0.2519], ["S", "8i", 0.2508, 0.2508, 0.4164]], "relaxed_in": "r²SCAN", "starting_structure": "a guess, made by putting other elements into another crystal's structure, and relaxing or resizing it with learned potentials"}, "ground_state": {"method": "r²SCAN", "program": "dft", "energy_above_hull_meV_per_atom": 64, "magnetic_order": "none"}, "notes_on_the_results": {"notes": ["The plasma frequency is 1.73 eV in the ab plane and 0.84 along c, with a root mean square of 1.49. On their own k-mesh, these sums have 0.40 states per eV and atom at the Fermi level.", "The resistivity times λ is 31.2 × 10⁻¹⁶ Ω m² in the ab plane and 152 along c, with a harmonic mean of 42.4."]}, "run_times": {"this_property": ["r²SCAN single point with band energies, 5 runs (15 atoms, 243 k-points): from 11 s (bands at 38 k-points) to 67 s (bands at 320 k-points) on 16 vCPUs, summing to 2.7 min.", "BoltzTraP2, band interpolation and Boltzmann transport, 3 runs (15 atoms, 5 bands): from 2 s (210 irreducible k-points) to 3 s (89 irreducible k-points) on 4 vCPUs, summing to 8 s.", "Together these used 44 vCPU-minutes."]}}